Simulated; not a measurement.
{"series": "Reactions with Si(CH3)3(N(CH3)2) in the gas: exchange of ligands, by its Si–N(CH3)2, at a precursor's H", "what_changes": "the precursor, which may be a fragment of one or the product of its earlier exchanges, and may never have been made", "about": "These values are gathered from the members' own records, and the series may have further members that aren't given here. A pair of members is compared in the methods that have both. The methods disagree on it if two put it in opposite orders, each by more than any stated margin, and it's otherwise too close to tell if one is within that margin. Signs are counted likewise. A percentage is null where the mean size is within the margin. Agreement between methods doesn't show that they're right.", "quantities": [{"quantity": "the reaction's enthalpy at 298 K, in kJ/mol", "methods_and_checks": ["Single points in def2-TZVPD in PySCF, on ωB97X-D3(BJ) structures (or in a few cases ωB97X-V's) that the learned potential OrbMol-v2 proposed, with harmonic thermal terms. Each is one reaction of free molecules in the gas, which was listed by rule, and the pair may react faster in another way. Against measurements on small molecules, ωB97M-V missed three of our five marks. Its reaction enthalpies are off by 7 kJ/mol on average (8%) in 27 cases with no transition metal, which passed, and by 20 (24%) in 14 with one, which missed. Its 16 rates of abstraction are off threefold on average, which passed. Its 12 other rates are off twentyfold, and their changes between like cases by 106%, which missed. The worst are its only two of transition metals: Ti(NMe2)4 with NH3 is ten million times too slow, for no known reason, and Fe(CO)4 with H2, which changes spin, 20,000 times too fast. Its 20 activation energies are off by 7 kJ/mol (42%), which missed. In that order CCSD(T), which lacks that Ti case, is off by 6%, 16%, elevenfold, eightfold and 21%. Four more cases have no calculated rate. Nearly all the rates are of silanes and germanes, and none is of Mo, W, Ru, Rh or Ir, nor of an exchange between centres, a silylation, an addition to an oxo or a transfer of O."], "members": [{"member": "AlH(CH3)2 + Si(CH3)3(N(CH3)2) → Al(N(CH3)2)(CH3)2 + SiH(CH3)3", "note": "Its own record has doubts.", "ωB97M-V": -38.0, "PW6B95-D3(BJ)": -42.4, "PBE0-D3(BJ)": -40.4, "r²SCAN-D4": -44.2}, {"member": "SiH2Cl2 + Si(CH3)3(N(CH3)2) → SiHCl2N(CH3)2 + SiH(CH3)3", "note": "Its own record has doubts.", "ωB97M-V": -20.1, "PW6B95-D3(BJ)": -22.3, "PBE0-D3(BJ)": -21.9, "r²SCAN-D4": -21.5}, {"member": "SiH2I2 + Si(CH3)3(N(CH3)2) → SiHI2N(CH3)2 + SiH(CH3)3", "ωB97M-V": -15.6, "PW6B95-D3(BJ)": -18.1, "PBE0-D3(BJ)": -17.8, "r²SCAN-D4": -16.7}, {"member": "SiH3N(CH3)2 + Si(CH3)3(N(CH3)2) → SiH2(N(CH3)2)2 + SiH(CH3)3", "note": "Its own record has doubts.", "ωB97M-V": -12.6, "PW6B95-D3(BJ)": -15.7, "PBE0-D3(BJ)": -14.8, "r²SCAN-D4": -14.3}, {"member": "SiHCl3 + Si(CH3)3(N(CH3)2) → SiCl3N(CH3)2 + SiH(CH3)3", "ωB97M-V": -19.5, "PW6B95-D3(BJ)": -21.0, "PBE0-D3(BJ)": -20.6, "r²SCAN-D4": -19.7}], "agreement": {"margin": 4.0, "all methods": {"on_each_member's_sign": {"agree": 5, "disagree": 0}, "on_each_pair's_order": {"agree": 7, "disagree": 0, "too_close_to_tell": 3}}, "PW6B95-D3(BJ) against ωB97M-V": {"on_each_member's_sign": {"agree": 5, "disagree": 0}, "on_each_pair's_order": {"agree": 7, "disagree": 0, "too_close_to_tell": 3}, "mean_difference": -2.74, "mean_absolute_difference_as_percent_of_the_mean_size": 12.9, "mean_absolute_difference_in_changes_between_members_as_percent_of_their_mean_size": 12.1}, "PBE0-D3(BJ) against ωB97M-V": {"on_each_member's_sign": {"agree": 5, "disagree": 0}, "on_each_pair's_order": {"agree": 7, "disagree": 0, "too_close_to_tell": 3}, "mean_difference": -1.94, "mean_absolute_difference_as_percent_of_the_mean_size": 9.2, "mean_absolute_difference_in_changes_between_members_as_percent_of_their_mean_size": 5.4}, "r²SCAN-D4 against ωB97M-V": {"on_each_member's_sign": {"agree": 5, "disagree": 0}, "on_each_pair's_order": {"agree": 7, "disagree": 0, "too_close_to_tell": 3}, "mean_difference": -2.12, "mean_absolute_difference_as_percent_of_the_mean_size": 10.0, "mean_absolute_difference_in_changes_between_members_as_percent_of_their_mean_size": 22.8}}}, {"quantity": "the enthalpy of the fastest path's highest saddle over the free reactants at 298 K, in kJ/mol", "methods_and_checks": ["Single points in def2-TZVPD in PySCF, on ωB97X-D3(BJ) structures (or in a few cases ωB97X-V's) that the learned potential OrbMol-v2 proposed, with harmonic thermal terms. Each is one reaction of free molecules in the gas, which was listed by rule, and the pair may react faster in another way. Against measurements on small molecules, ωB97M-V missed three of our five marks. Its reaction enthalpies are off by 7 kJ/mol on average (8%) in 27 cases with no transition metal, which passed, and by 20 (24%) in 14 with one, which missed. Its 16 rates of abstraction are off threefold on average, which passed. Its 12 other rates are off twentyfold, and their changes between like cases by 106%, which missed. The worst are its only two of transition metals: Ti(NMe2)4 with NH3 is ten million times too slow, for no known reason, and Fe(CO)4 with H2, which changes spin, 20,000 times too fast. Its 20 activation energies are off by 7 kJ/mol (42%), which missed. In that order CCSD(T), which lacks that Ti case, is off by 6%, 16%, elevenfold, eightfold and 21%. Four more cases have no calculated rate. Nearly all the rates are of silanes and germanes, and none is of Mo, W, Ru, Rh or Ir, nor of an exchange between centres, a silylation, an addition to an oxo or a transfer of O."], "members": [{"member": "AlH(CH3)2 + Si(CH3)3(N(CH3)2) → Al(N(CH3)2)(CH3)2 + SiH(CH3)3", "note": "Its own record has doubts.", "ωB97M-V": -11.8, "PW6B95-D3(BJ)": -20.6, "PBE0-D3(BJ)": -19.4, "r²SCAN-D4": -20.9}, {"member": "SiH2Cl2 + Si(CH3)3(N(CH3)2) → SiHCl2N(CH3)2 + SiH(CH3)3", "note": "Its own record has doubts.", "ωB97M-V": 90.5, "PW6B95-D3(BJ)": 82.9, "PBE0-D3(BJ)": 80.1, "r²SCAN-D4": 84.9}, {"member": "SiH2I2 + Si(CH3)3(N(CH3)2) → SiHI2N(CH3)2 + SiH(CH3)3", "ωB97M-V": 90.5, "PW6B95-D3(BJ)": 80.2, "PBE0-D3(BJ)": 77.9, "r²SCAN-D4": 86.3}, {"member": "SiH3N(CH3)2 + Si(CH3)3(N(CH3)2) → SiH2(N(CH3)2)2 + SiH(CH3)3", "note": "Its own record has doubts.", "ωB97M-V": 100.5, "PW6B95-D3(BJ)": 95.2, "PBE0-D3(BJ)": 93.6, "r²SCAN-D4": 97.7}, {"member": "SiHCl3 + Si(CH3)3(N(CH3)2) → SiCl3N(CH3)2 + SiH(CH3)3", "ωB97M-V": 98.4, "PW6B95-D3(BJ)": 90.7, "PBE0-D3(BJ)": 88.2, "r²SCAN-D4": 94.0}], "agreement": {"margin": 4.0, "all methods": {"on_each_member's_sign": {"agree": 5, "disagree": 0}, "on_each_pair's_order": {"agree": 8, "disagree": 0, "too_close_to_tell": 2}}, "PW6B95-D3(BJ) against ωB97M-V": {"on_each_member's_sign": {"agree": 5, "disagree": 0}, "on_each_pair's_order": {"agree": 8, "disagree": 0, "too_close_to_tell": 2}, "mean_difference": -7.94, "mean_absolute_difference_as_percent_of_the_mean_size": 10.1, "mean_absolute_difference_in_changes_between_members_as_percent_of_their_mean_size": 4.8}, "PBE0-D3(BJ) against ωB97M-V": {"on_each_member's_sign": {"agree": 5, "disagree": 0}, "on_each_pair's_order": {"agree": 8, "disagree": 0, "too_close_to_tell": 2}, "mean_difference": -9.54, "mean_absolute_difference_as_percent_of_the_mean_size": 12.2, "mean_absolute_difference_in_changes_between_members_as_percent_of_their_mean_size": 6.1}, "r²SCAN-D4 against ωB97M-V": {"on_each_member's_sign": {"agree": 5, "disagree": 0}, "on_each_pair's_order": {"agree": 8, "disagree": 0, "too_close_to_tell": 2}, "mean_difference": -5.22, "mean_absolute_difference_as_percent_of_the_mean_size": 6.7, "mean_absolute_difference_in_changes_between_members_as_percent_of_their_mean_size": 6.0}}}]}